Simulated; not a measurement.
{"material": "amorphous Si₈₂La₁₁Mg₇ oxynitride with 26% N", "family": "silicate, aluminate and oxynitride glasses", "design": {"Al": 0, "Mg": 7, "Sr": 0, "La": 11, "Y": 0, "Sc": 0, "Ta": 0, "Ti": 0, "nitrogen": 26}, "nominal_atomic_percent": {"Si": 30.84, "La": 4.14, "Mg": 2.63, "O": 46.17, "N": 16.22}, "method": "One small cell of this glass, which a learned potential quenched from the melt. r²SCAN in the DFT code relaxed the atoms without spin, in a cell whose volume the potential had set, and HSE06 was run on the result. A gap lies between a cell's highest filled and lowest empty levels at Γ, so tail and defect states count. The formation energy is from the elements' crystals and O₂ and N₂ molecules, with no correction. The quench is many orders of magnitude faster than any real melt's, and the glass has no hydrogen or pores, so a deposited film may be denser or lighter. This composition may crystallise, unmix or lose nitrogen when it is really melted.", "check_against_measurements": "None of these values has been checked against measurements.", "atoms_in_the_cell": {"La": 3, "Mg": 2, "N": 13, "O": 37, "Si": 25}, "shows_crystalline_order": false, "formation_energy_ev_per_atom": -2.433, "r2scan_gap_ev": 3.269, "hse06_gap_ev": 4.521, "relaxation": {"converged": true, "steps": 8, "energy_change_ev": -0.125, "largest_force_left_ev_per_angstrom": 0.053}, "structure_from_the_learned_potential": {"cubic_cell_side_angstrom": 10.252, "positions_angstrom": {"La": [[9.322, 4.11, 1.289], [1.548, 0.026, 0.483], [6.289, 1.373, 3.756]], "Mg": [[4.933, 8.535, 4.027], [6.132, 4.499, 6.142]], "N": [[1.557, 1.214, 4.775], [9.664, 9.981, 5.538], [6.797, 9.628, 9.681], [8.827, 5.098, 3.621], [4.462, 4.752, 4.996], [8.79, 7.648, 2.756], [5.094, 1.511, 9.255], [0.189, 1.748, 7.379], [7.412, 10.122, 2.172], [8.255, 5.169, 6.56], [3.64, 7.114, 3.626], [6.58, 7.697, 1.245], [7.761, 6.132, 9.092]], "O": [[9.26, 3.87, 8.827], [4.081, 0.048, 3.796], [5.045, 8.078, 6.292], [1.826, 7.933, 1.714], [0.192, 5.865, 0.818], [10.171, 10.125, 2.793], [8.909, 9.735, 8.088], [6.173, 6.48, 3.694], [4.269, 9.244, 8.552], [7.333, 5.452, 1.397], [1.072, 9.529, 7.869], [4.413, 3.54, 7.314], [9.908, 3.215, 5.152], [3.043, 1.484, 0.916], [6.635, 3.736, 8.248], [6.565, 9.399, 4.732], [4.083, 2.101, 5.211], [6.268, 10.244, 7.169], [1.477, 7.775, 9.593], [10.127, 7.053, 7.673], [1.013, 6.352, 3.488], [9.626, 7.087, 5.27], [8.492, 1.521, 9.445], [2.594, 7.581, 7.225], [2.701, 5.688, 0.426], [3.295, 10.048, 6.294], [4.854, 9.965, 1.076], [4.528, 4.975, 2.173], [1.635, 8.865, 4.176], [0.519, 2.206, 10.188], [5.162, 6.145, 10.014], [2.057, 3.485, 6.135], [7.24, 3.283, 5.019], [4.412, 3.8, 9.982], [5.563, 2.143, 1.769], [9.339, 9.473, 0.485], [7.603, 7.844, 6.735]], "Si": [[0.539, 10.089, 4.368], [9.673, 6.549, 3.769], [4.591, 5.747, 3.64], [1.188, 7.904, 8.001], [4.197, 5.151, 0.596], [3.648, 3.57, 5.834], [0.848, 2.394, 5.875], [9.837, 2.324, 8.882], [7.975, 4.748, 8.263], [8.866, 9.304, 2.156], [3.203, 0.722, 4.95], [3.755, 8.721, 7.086], [2.103, 7.558, 3.329], [10.053, 0.051, 7.084], [5.149, 3.117, 8.714], [6.376, 9.361, 1.068], [8.858, 6.836, 6.645], [8.606, 4.19, 5.049], [7.288, 6.756, 2.502], [5.59, 10.244, 8.661], [4.626, 1.358, 0.747], [6.738, 6.429, 0.081], [8.374, 10.141, 9.532], [1.507, 6.736, 0.598], [6.522, 8.904, 6.243]]}}, "structure_relaxed_by_dft": {"cubic_cell_side_angstrom": 10.252, "positions_angstrom": {"La": [[9.384, 4.259, 1.166], [1.554, 0.089, 0.521], [6.261, 1.367, 3.774]], "Mg": [[4.934, 8.505, 4.082], [6.112, 4.471, 6.146]], "N": [[1.537, 1.187, 4.783], [9.603, 9.976, 5.525], [6.803, 9.591, 9.676], [8.815, 5.105, 3.63], [4.451, 4.718, 4.98], [8.757, 7.649, 2.787], [5.126, 1.514, 9.261], [0.162, 1.727, 7.373], [7.396, 10.13, 2.161], [8.272, 5.18, 6.57], [3.628, 7.105, 3.632], [6.542, 7.684, 1.283], [7.796, 6.084, 9.175]], "O": [[9.228, 3.837, 8.811], [4.077, 0.019, 3.798], [5.073, 8.094, 6.272], [1.862, 7.989, 1.718], [0.178, 6.053, 0.747], [10.145, 10.127, 2.801], [8.946, 9.684, 8.11], [6.143, 6.466, 3.722], [4.31, 9.237, 8.528], [7.292, 5.442, 1.449], [1.093, 9.536, 7.801], [4.395, 3.524, 7.3], [9.89, 3.195, 5.153], [3.059, 1.527, 0.924], [6.609, 3.75, 8.218], [6.596, 9.366, 4.714], [4.06, 2.075, 5.22], [6.306, 10.249, 7.16], [1.564, 7.846, 9.568], [10.159, 7.061, 7.686], [0.996, 6.358, 3.443], [9.653, 7.093, 5.279], [8.512, 1.474, 9.455], [2.62, 7.58, 7.204], [2.693, 5.707, 0.443], [3.304, 10.026, 6.281], [4.852, 9.982, 1.059], [4.522, 4.97, 2.161], [1.594, 8.844, 4.192], [0.516, 2.278, 10.188], [5.179, 6.108, 10.001], [2.036, 3.475, 6.135], [7.239, 3.284, 5.025], [4.364, 3.785, 9.971], [5.575, 2.169, 1.783], [9.332, 9.441, 0.505], [7.619, 7.835, 6.769]], "Si": [[0.507, 10.071, 4.378], [9.667, 6.553, 3.774], [4.575, 5.729, 3.636], [1.227, 7.928, 7.98], [4.194, 5.146, 0.59], [3.629, 3.548, 5.823], [0.836, 2.387, 5.875], [9.822, 2.306, 8.88], [7.962, 4.747, 8.258], [8.842, 9.295, 2.165], [3.194, 0.7, 4.946], [3.783, 8.712, 7.073], [2.093, 7.557, 3.335], [10.034, 0.034, 7.069], [5.127, 3.12, 8.704], [6.365, 9.35, 1.07], [8.89, 6.841, 6.655], [8.597, 4.18, 5.045], [7.279, 6.731, 2.548], [5.619, 10.245, 8.652], [4.651, 1.375, 0.758], [6.73, 6.41, 0.127], [8.386, 10.098, 9.54], [1.554, 6.827, 0.581], [6.561, 8.913, 6.233]]}}, "run_times": ["a learned potential's quench at 7 K/ps in LAMMPS, 4 melts to a run, 4 runs (396 to 399 atoms): 2,874 to 2,998 s each on 4 vCPUs (Intel Xeon).", "a learned potential's quench of 6 small cells in LAMMPS (80 atoms): 256 s on 4 vCPUs (AMD EPYC).", "r²SCAN relaxation, 6 runs (77 to 80 atoms): 23 to 107 s each on 16 vCPUs (AMD EPYC, Intel Xeon).", "r²SCAN single point, 6 runs (77 to 80 atoms): 6 to 19 s each on 16 vCPUs (AMD EPYC, Intel Xeon).", "HSE06 single point, 6 runs (77 to 80 atoms): 17 to 46 s each on 16 vCPUs (AMD EPYC, Intel Xeon)."]}